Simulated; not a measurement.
{"material": "Fm-3m Ag(110) on Cmcm CaPtO₃(110)", "family": "metals on semiconductors and insulators", "design": {"substrate": "CaPtO3", "film": "Ag", "fit": 1}, "method": "One abrupt interface between two stoichiometric slabs in vacuum, at 0 K, with the film strained to the substrate. Indices are on the axes of each space group's standard setting. Each crystal was relaxed beforehand in r²SCAN+rVV10 in VASP. The learned potential PET-MAD ranked its faces and endings, and with D3 chose the arrangement, and but for magnetic metals and some other magnets set the film's thinning and inner displacements and each slab's far face, which DFT holds as they are. r²SCAN+rVV10 in our DFT code (PAW, 480 eV, dipole correction) relaxed up to 6 Å on each side of the interface, and the same atoms of each slab alone, for up to three pairs of endings. The values are those of the pair with the highest work of separation less the cost of its two cuts, which is the potential's less what the bare slabs gain in DFT. Band edges are those of the unstrained bulk crystals in HSE06, plus any spin–orbit shift from r²SCAN in VASP, lined up by the atoms' potentials in each slab's middle, and followed to the interface along any field there.", "check_against_measurements": {"summary": "The barriers were compared with published measurements on 249 pairs, whatever face was measured and with a pair's two barriers related by its measured gap, and were 0.45 eV off for electrons and 0.53 for holes (root mean square), with the largest misses on wide gaps. Their differences between two substrates under one metal beat predicting none, though for electrons only narrowly without the gaps of over 5 eV, but those between two metals on one substrate didn't: they were 0.44 eV off against 0.38, though 70% of those measured at 0.2 eV or more had the right sign. The works were compared with those of 62 pairs, mostly from liquid drops on ceramics or glass and then raised by 28% (the median by which the solid metals' calculated surface energies exceed their liquids' measured surface tensions), and were 0.76 J/m² too high on average, most of all on nitrides, SiC and diamond, and their differences were worse than predicting none (1.04 against 0.54 J/m²). The dipole is unchecked. Where two metals' barriers were calculated to differ by 0.65 eV or more, the measured difference was typically a third of that, so a ranking of metals is the calculation's, and may not hold in real contacts. The 25 electron barriers that were calculated at 0.6 eV or less, with 1.5 eV or more for holes, were 0.5 eV too low on average. About a fifth of the library was added after this comparison: most of its magnets, ordered alloys and semimetals, every crystal of over 24 atoms, and those with Pr, Nd or a noble gas. Eleven electron barriers with those metals, seven of them Cr's, were then 0.77 eV off, or 0.43 without Cr on BN, which was 2.2 eV too low. Three more were stopped unfinished.", "properties": {"electron barrier": {"bar": "missed, with an error in a change of substrate of 0.63 eV, against a bar of 0.40 and 1.31 for predicting no change", "least_change_taken_as_resolved": "0.65 eV"}, "hole barrier": {"bar": "missed, with an error in a change of substrate of 0.80 eV, against a bar of 0.40 and 1.71 for predicting no change", "least_change_taken_as_resolved": "0.8 eV"}}, "failed": {"a barrier's change between two metals on one substrate": "an error of 0.44 eV, against a bar of 0.40 and 0.38 for predicting no change", "work of separation": "an error in a change of 1.04 J/m², against a bar of 0.45 and 0.54 for predicting no change"}}, "known_limit": "Against measurements of liquid metals on crystals with a gap, this method's works of separation did worse than predicting no change. They are those of ideal, clean faces, and can be many times the measured ones, above all on diamond, SiC and nitrides. Our DFT code often warns that a k-mesh, which is shifted off Γ, lacks the crystal's symmetry. For 107 bulk crystals with that warning, the HSE06 gaps were within 0.1 eV of VASP's. Its effect on the slabs is untested.", "warnings": ["Nothing tests how far the two crystals would react in time, or whether this interface could be grown. Other faces, endings or oxygen contents can give very different values."], "caution": "Some of these results are doubtful; see the notes after them.", "substrate": {"formula": "CaPtO3", "space_group": "Cmcm", "lattice_lengths_A": [3.142, 9.849, 7.357], "face": "(110)", "cells_in_the_ending": 1, "outer_planes_before_relaxing": "O, O at 0.8 Å, Ca at 1.1 Å, Pt₂O at 1.8 Å (the cut goes through a plane of O₂, and leaves it partly filled, with O)", "on_the_relaxed_bare_face": "each element's outermost atom lies at a depth of 0.0 Å for O, 0.6 Å for Ca and 1.6 Å for Pt", "hse06_gap_eV": 3.11, "r2scan_rvv10_gap_without_spin_orbit_coupling_eV": 1.64, "spin_orbit_coupling_included": true, "bare_ionisation_energy_eV": 6.75, "bare_electron_affinity_eV": 3.64}, "film": {"formula": "Ag", "space_group": "Fm-3m", "lattice_lengths_A": [4.083, 4.083, 4.083], "face": "(110)", "cells_in_the_ending": 1, "outer_planes_before_relaxing": "Ag, Ag at 1.4 Å, Ag at 2.9 Å", "note": "The lattice lengths are the unstrained crystal's, and the bare levels the strained film's.", "bare_work_function_eV": 4.06}, "fit": "3 cells of Ag(110) on 1 of CaPtO₃(110), with [1-1-2] along [1-10], in 38.0 Å² and 104 atoms; the film is strained by +4.0% and +3.4% in the plane and −2.2% along its normal", "values": {"electron_barrier_eV": 2.17, "hole_barrier_eV": 0.94, "work_of_separation_J_per_m2": 2.01, "shortest_distance_across_A": 2.26, "interface_dipole_eV": -1.76}, "standard_errors": {"work_of_separation_J_per_m2": 0.12, "electron_barrier_eV": 0.02, "hole_barrier_eV": 0.02, "interface_dipole_eV": 0.26, "shortest_distance_across_A": 0.02}, "definitions": {"electron_barrier_eV": "The substrate's conduction edge less the Fermi level.", "hole_barrier_eV": "The Fermi level less the substrate's valence edge.", "work_of_separation_J_per_m2": "The energy to part the interface into two relaxed slabs, with the film still strained.", "shortest_distance_across_A": "The shortest distance between an atom of the substrate and one of the film.", "interface_dipole_eV": "How far joining raises the film's levels against the substrate's, from where a common vacuum level puts them.", "standard_errors": "Rough allowances for tied endings, a field in a slab, charge in r²SCAN's bands or a semimetal's gap on the k-mesh. They aren't statistical, and leave out the method's own error."}, "search": ["the learned potential PET-MAD, with D3's dispersion, relaxed 30 placings of 2 pairs of endings, and has a work of separation of 2.10 J/m² for this one", "CaPtO₃ ends, before relaxing and in one cell of its face, in O, O at 0.8 Å, Ca at 1.1 Å, Pt₂O at 1.8 Å (the cut goes through a plane of O₂, and leaves it partly filled, with O)"], "other_endings": ["in the same DFT with CaPtO₃ ending in O₂, Ca at 0.4 Å, Pt₂O at 1.0 Å, O at 1.4 Å, which ranks 0.07 J/m² behind: electron barrier 2.13 eV, hole barrier 0.98 eV, dipole −1.24 eV and work of separation 1.77 J/m², with a bare ionisation energy of 6.28 eV for CaPtO₃ and Ag–O nearest across (its joined cell's furthest atom, of Ag, moved 0.32 Å; less sure, for states deep in a bare slab's gap)", "another pair of endings ties with the first, in this ranking or in the potential's alone, so its values could have come first"], "bonding": "shortest distance across 2.26 Å (Ag–O, the film's atom first); contacts within 1.17 times their covalent radii and 0.7 Å of both atoms' shortest: Ag–O 13.1 per nm² at 2.26–2.45 Å, Ag–Pt 7.9 per nm² at 2.82–2.86 Å, Ag–Ca 5.3 per nm² at 3.13–3.31 Å", "structure": {"cell_A": [[5.169, 0.0, 0.0], [0.0, 7.357, 0.0], [0.0, 0.0, 48.0]], "symbols": "O O Ca O Pt Pt O Ca O O O O Ca O Pt Pt O Ca O O O O Ca O Pt Pt O Ca O O O O Ca O Pt Pt O Ca O O O O Ca O Pt Pt O Ca O O O O Ca O Pt Pt O Ca O O O O Ca O Pt Pt O Ca O O O O Ca O Pt Pt O Ca O O Ag Ag Ag Ag Ag Ag Ag Ag Ag Ag Ag Ag Ag Ag Ag Ag Ag Ag Ag Ag Ag Ag Ag Ag", "substrate_atoms": 80, "positions_from_the_learned_potential_A": [[0.73, 0.93, 6.66], [3.15, 4.32, 7.21], [4.32, 2.4, 7.33], [0.85, 5.71, 7.91], [1.64, 3.95, 8.34], [1.43, 0.26, 8.28], [2.38, 2.01, 8.45], [4.01, 5.6, 8.93], [5.02, 0.35, 9.48], [5.01, 3.42, 9.4], [2.26, 7.03, 10.18], [2.22, 3.99, 10.25], [3.39, 1.83, 10.51], [4.97, 5.51, 11.04], [0.55, 3.67, 11.31], [0.58, 7.35, 11.32], [1.34, 1.84, 11.55], [2.92, 5.55, 12.02], [4.04, 0.35, 12.42], [4.04, 3.33, 12.42], [1.29, 7.01, 13.19], [1.29, 4.03, 13.19], [2.44, 1.84, 13.55], [4.0, 5.52, 14.05], [4.77, 3.68, 14.3], [4.77, 0.0, 14.3], [0.38, 1.84, 14.55], [1.94, 5.52, 15.04], [3.09, 0.35, 15.41], [3.09, 3.33, 15.41], [0.34, 7.01, 16.18], [0.34, 4.03, 16.18], [1.49, 1.84, 16.55], [3.04, 5.52, 17.04], [3.82, 3.68, 17.29], [3.82, 0.0, 17.29], [4.6, 1.84, 17.54], [0.99, 5.52, 18.04], [2.13, 0.35, 18.4], [2.13, 3.33, 18.4], [4.55, 7.01, 19.18], [4.55, 4.03, 19.18], [0.53, 1.84, 19.54], [2.09, 5.52, 20.04], [2.86, 3.68, 20.29], [2.86, 0.0, 20.29], [3.64, 1.84, 20.53], [0.03, 5.52, 21.03], [1.18, 0.35, 21.4], [1.18, 3.33, 21.4], [3.6, 7.01, 22.17], [3.6, 4.03, 22.17], [4.74, 1.84, 22.53], [1.13, 5.52, 23.03], [1.91, 3.68, 23.28], [1.91, 0.0, 23.28], [2.69, 1.84, 23.53], [4.24, 5.52, 24.02], [0.22, 0.35, 24.39], [0.22, 3.33, 24.39], [2.65, 7.01, 25.14], [2.64, 4.01, 25.15], [3.79, 1.81, 25.55], [0.23, 5.52, 26.0], [0.95, 3.67, 26.26], [0.98, 7.35, 26.29], [1.72, 1.84, 26.53], [3.36, 5.53, 26.98], [4.48, 0.35, 27.44], [4.4, 3.35, 27.28], [1.88, 6.98, 28.05], [1.63, 3.95, 28.14], [2.73, 1.83, 28.58], [4.37, 5.49, 29.08], [5.11, 3.62, 29.33], [5.09, 7.35, 29.38], [0.69, 1.81, 29.66], [2.24, 5.37, 29.79], [3.43, 3.32, 30.44], [0.97, 6.83, 31.03], [3.96, 2.81, 41.34], [1.38, 2.81, 40.11], [3.96, 2.8, 38.61], [1.37, 2.81, 37.24], [3.94, 2.8, 35.8], [1.35, 2.81, 34.41], [3.94, 2.75, 32.95], [1.37, 2.74, 31.65], [0.51, 0.35, 41.34], [3.1, 0.35, 40.11], [0.52, 0.35, 38.61], [3.1, 0.36, 37.24], [0.52, 0.38, 35.82], [3.11, 0.36, 34.37], [0.54, 0.37, 33.05], [3.27, 0.38, 31.51], [2.23, 5.26, 41.34], [4.82, 5.26, 40.11], [2.24, 5.26, 38.61], [4.82, 5.26, 37.24], [2.23, 5.27, 35.86], [4.82, 5.27, 34.48], [2.28, 5.21, 33.1], [4.86, 5.06, 31.77]], "relaxed_positions_A": [[0.73, 0.93, 6.66], [3.15, 4.32, 7.21], [4.32, 2.4, 7.33], [0.85, 5.71, 7.91], [1.64, 3.95, 8.34], [1.43, 0.26, 8.28], [2.38, 2.01, 8.45], [4.01, 5.6, 8.93], [5.02, 0.35, 9.48], [5.01, 3.42, 9.4], [2.26, 7.03, 10.18], [2.22, 3.99, 10.25], [3.39, 1.83, 10.51], [4.97, 5.51, 11.04], [0.55, 3.67, 11.31], [0.58, 7.35, 11.32], [1.34, 1.84, 11.55], [2.92, 5.55, 12.02], [4.04, 0.35, 12.42], [4.04, 3.33, 12.42], [1.29, 7.01, 13.19], [1.29, 4.03, 13.19], [2.44, 1.84, 13.55], [4.0, 5.52, 14.05], [4.77, 3.68, 14.3], [4.77, 0.0, 14.3], [0.38, 1.84, 14.55], [1.94, 5.52, 15.04], [3.09, 0.35, 15.41], [3.09, 3.33, 15.41], [0.34, 7.01, 16.18], [0.34, 4.03, 16.18], [1.49, 1.84, 16.55], [3.04, 5.52, 17.04], [3.82, 3.68, 17.29], [3.82, 0.0, 17.29], [4.6, 1.84, 17.54], [0.99, 5.52, 18.04], [2.13, 0.35, 18.4], [2.13, 3.33, 18.4], [4.55, 7.01, 19.18], [4.55, 4.03, 19.18], [0.53, 1.84, 19.54], [2.09, 5.52, 20.04], [2.86, 3.68, 20.29], [2.86, 0.0, 20.29], [3.64, 1.84, 20.53], [0.03, 5.52, 21.03], [1.18, 0.35, 21.4], [1.18, 3.33, 21.4], [3.6, 7.01, 22.17], [3.6, 4.03, 22.17], [4.74, 1.84, 22.53], [1.13, 5.52, 23.03], [1.91, 3.68, 23.28], [1.91, 0.0, 23.28], [2.69, 1.84, 23.53], [4.24, 5.52, 24.02], [0.22, 0.35, 24.39], [0.22, 3.33, 24.39], [2.65, 7.0, 25.15], [2.64, 4.02, 25.15], [3.79, 1.81, 25.53], [0.21, 5.52, 26.0], [0.94, 3.66, 26.26], [0.98, 7.35, 26.29], [1.73, 1.83, 26.52], [3.36, 5.51, 26.98], [4.49, 0.36, 27.44], [4.4, 3.33, 27.27], [1.87, 6.96, 28.06], [1.65, 3.96, 28.13], [2.79, 1.82, 28.52], [4.4, 5.5, 29.09], [5.15, 3.61, 29.33], [5.16, 7.36, 29.37], [0.77, 1.81, 29.65], [2.28, 5.35, 29.75], [3.45, 3.26, 30.36], [1.06, 6.82, 31.0], [3.95, 2.85, 41.29], [1.36, 2.85, 40.06], [3.95, 2.84, 38.56], [1.36, 2.85, 37.19], [3.94, 2.83, 35.76], [1.35, 2.82, 34.37], [3.96, 2.79, 32.89], [1.4, 2.77, 31.63], [0.5, 0.39, 41.29], [3.09, 0.39, 40.06], [0.5, 0.39, 38.56], [3.08, 0.4, 37.19], [0.51, 0.4, 35.77], [3.11, 0.38, 34.3], [0.53, 0.39, 32.99], [3.27, 0.44, 31.44], [2.22, 5.3, 41.29], [4.81, 5.3, 40.06], [2.23, 5.3, 38.56], [4.81, 5.3, 37.19], [2.22, 5.31, 35.82], [4.81, 5.29, 34.44], [2.28, 5.22, 33.06], [4.87, 5.11, 31.75]], "largest_force_eV_per_A": 0.059}, "notes_on_the_results": {"warnings": ["The slab of CaPtO₃ carries a field, by which its levels are put 0.18 eV higher at the interface than in its middle. The values are less sure for that.", "Alone, the slab of CaPtO₃ has states deep in its gap, as a face that isn't fully reconstructed does. Its bare levels, the dipole and the work may therefore be far from a real surface's, and so may the line-up where the crystals hardly bond."]}, "run_times": ["structure search with the learned potential PET-MAD and D3 (104 atoms): 280 s on 16 vCPUs (AMD EPYC).", "r²SCAN+rVV10 potentials and edges of a bulk crystal in our DFT code (10 atoms): 5 s on 16 vCPUs (AMD EPYC).", "HSE06 band edges of a bulk crystal in our DFT code (10 atoms): 6 s on 16 vCPUs (AMD EPYC).", "r²SCAN+rVV10 relaxation of a slab in our DFT code, 5 runs (24 to 104 atoms): 15 to 444 s each on 16 vCPUs (AMD EPYC).", "r²SCAN+rVV10 single point of a slab in our DFT code, 5 runs (24 to 104 atoms): 22 to 269 s each on 16 vCPUs (AMD EPYC, Intel Xeon)."]}